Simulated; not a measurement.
{"property": "nucleation of a metal on a surface: a small cluster, flat against heaped", "metal": "Sn", "atoms": 4, "substrate": "Si(111), with one H on each top Si atom", "series": ["Sn clusters on Si(111), with one H on each top Si atom, by the number of atoms", "Clusters of 4 atoms on Si(111), with one H on each top Si atom, by the metal", "Clusters of 4 Sn atoms, by the substrate"], "slab": "The slab was cut from the bulk crystal, with 3 bilayers and an H-capped back. The lowest bilayer and its H are held. Its cell has 72 atoms.", "method": "Plane-wave PAW DFT, with a dipole correction, a 2×2 k-mesh and 0.03 eV of Gaussian smearing, from which the energies are extrapolated to none. r²SCAN+rVV10 (cutoff 510 eV) chose the structures. PBEsol (510 eV) and rev-vdW-DF2 (510 eV) relaxed those again wherever they give a value, with no wider search. All are on r²SCAN+rVV10's lattice. HSE06+D3(BJ) (510 eV) gives single points on r²SCAN+rVV10's structures. In the DFT code each final energy had a search for lower electronic states with collinear spins, which doesn't try every magnetic order. There is no spin–orbit, zero-point or thermal term, and no vibrations were calculated. The free atom is in each method's lowest state, which needn't be the real atom's.", "search": "The learned potentials PET-MAD-S v1.6.0 and PET-OMat-S v1.0.0 (with D3) and a third one relaxed 490 random, grown and altered starts, and any that split or came within 4.3 Å of its periodic image was dropped. r²SCAN+rVV10 at 450 eV on a 1×1 k-mesh shifted off Γ began to relax 21 of their low structures, and went on with 9, of which 5 had the full settings. A potential also chose some of the relaxations' steps, but every structure here ends on DFT's own forces (at most 0.06 eV/Å, or 0.08 in the other relaxed methods). In PBEsol the lone adatom is a lower one, at another site or spin than the one that is printed, from a separate search for its diffusion in the same cell. The clusters had no such search, so that is left out of the agreement on the binding's sign.", "definitions": "A cluster is heaped if an atom sits on top of others, or stands over 1.2 Å above one and clearly further from the slab, so an upright one counts. Any other is called flat, and can be tilted, puckered or even three-dimensional. Either may be a saddle. One under which a bond of the slab has parted counts apart, as reacted. Reactions, alloying and defects weren't searched for. But for their difference, the energies are of the lower of flat and heaped, and a positive binding is a gain.", "known_errors": "This method missed our own marks against measurements. In r²SCAN+rVV10, dimers' binding on metals had a median error of 47% (0.09 eV; always guessing the measured median gives 34%), too strong in 6 of 14, with the right sign in 10 of 11 changes over 0.1 eV. Lone atoms' binding, nearly all on metals, had a median error of 26% (0.53 eV; always guessing the measured median gives 15%), too strong in 21 of 26, with the right sign in 48 of 62 changes over 0.1 eV. Whether the flat cluster of six is the lower gave the observed wetting in 50 of 59 pairs, and wrongly said 'wets' in 9 and 'does not wet' in 0, while guessing that metals alone are wetted gets 50. No nitride, silica or passivated face was among these. A search of twice the effort from another seed, on 25 random pairs of this sort, ended over 0.1 eV lower for 8 of 129 structures and as much higher for 1 (by at most 1.2 eV, or 11% of that one's binding against free atoms). It found 6 forms that the first hadn't, and missed 3. With a denser mesh (and a metal one layer thicker) or a wider sheet, the binding per atom of 12 clusters of four against free atoms moved by at most 0.09 eV (2%). Heaped less flat moved by at most 0.11 eV (10% of its mean size), but for one case whose new search missed the lowest heap, by 2.0 eV.", "doubts": ["Some of these results are doubtful; see the notes after them."], "note": "Its flat form's atoms differ in height by 0.9 Å, so that form isn't a level layer.", "energies_eV": {"heaped less flat, for the whole cluster (positive if flat is lower)": {"r²SCAN+rVV10": 0.22, "PBEsol": 0.15, "rev-vdW-DF2": 0.2, "HSE06+D3(BJ)": 0.35}, "binding per atom, against lone adatoms": {"r²SCAN+rVV10": 1.6, "PBEsol": 1.47, "rev-vdW-DF2": 1.64, "HSE06+D3(BJ)": 1.55}, "binding of the last atom, against a lone adatom": {"r²SCAN+rVV10": 2.61, "PBEsol": 2.26, "rev-vdW-DF2": 2.54}, "binding per atom, against free atoms": {"r²SCAN+rVV10": 2.4, "PBEsol": 2.58, "rev-vdW-DF2": 2.43, "HSE06+D3(BJ)": 2.48}, "binding against two clusters, of 2 and 2 atoms": {"r²SCAN+rVV10": 3.28, "PBEsol": 2.67, "rev-vdW-DF2": 3.03, "HSE06+D3(BJ)": 3.07}}, "agreement_on_the_sign": {"heaped less flat, for the whole cluster (positive if flat is lower)": "all 4 methods agree", "binding per atom, against lone adatoms": "all 3 methods agree"}, "reacted_over_the_lowest_intact_in_r²SCAN+rVV10_eV": -0.16, "structures_in_r²SCAN+rVV10": {"surface_cell_ang": [[11.53, 0.0], [-5.77, 9.99]], "flat": {"shape": "planar", "raised_atoms": 0, "distances_between_neighbours_ang": [2.81, 2.81, 2.85, 2.85, 2.97], "each_atom's_nearest_in_the_slab_ang": ["H 2.78", "H 3.15, H 3.52", "H 3.52", "H 2.29"], "heights_over_the_clean_slab's_highest_atom_but_H_ang": [4.06, 4.14, 4.59, 3.68], "largest_move_of_a_slab_atom_but_H_ang": 0.07, "bader_charge_e": 0.07, "atoms'_Hirshfeld_moments_muB": [0.0, 0.0, 0.0, 0.0], "moment_of_the_cell_muB": 0.0, "highest_filled_and_lowest_empty_level_on_the_mesh_from_the_vacuum_eV": [-5.1, -3.96], "binding_within_the_cluster_lifted_off_and_frozen_eV": 9.1, "binding_of_that_frozen_cluster_to_the_slab_eV": 0.51, "distance_to_its_periodic_image_ang": 7.2, "atoms_from_its_middle_ang": ["Sn 1.43 -0.39 -0.06", "Sn -1.44 0.36 0.02", "Sn -0.58 -2.28 0.48", "Sn 0.58 2.31 -0.44"], "nearest_slab_atoms_ang": ["H 0.05 2.09 -2.66", "H 2.01 -1.28 -2.63", "H -1.89 -1.28 -2.63"]}, "heaped": {"shape": "planar", "raised_atoms": 2, "distances_between_neighbours_ang": [2.81, 2.82, 2.83, 2.83, 2.97], "each_atom's_nearest_in_the_slab_ang": ["H 5.23", "H 3.07, H 3.39", "H 5.39", "H 3.18, H 3.21"], "heights_over_the_clean_slab's_highest_atom_but_H_ang": [6.41, 3.93, 6.45, 4.01], "largest_move_of_a_slab_atom_but_H_ang": 0.02, "bader_charge_e": 0.06, "atoms'_Hirshfeld_moments_muB": [0.0, 0.0, 0.0, 0.0], "moment_of_the_cell_muB": 0.0, "highest_filled_and_lowest_empty_level_on_the_mesh_from_the_vacuum_eV": [-4.97, -3.9], "binding_within_the_cluster_lifted_off_and_frozen_eV": 9.11, "binding_of_that_frozen_cluster_to_the_slab_eV": 0.29, "distance_to_its_periodic_image_ang": 7.8, "atoms_from_its_middle_ang": ["Sn -1.20 -1.70 1.21", "Sn -0.19 -0.76 -1.27", "Sn 0.15 0.77 1.25", "Sn 1.24 1.68 -1.19"], "nearest_slab_atoms_ang": ["H -1.92 -0.03 -3.71", "H 2.05 -0.07 -3.72", "H 0.04 3.29 -3.70"]}, "reacted": {"shape": "three-dimensional", "distances_between_neighbours_ang": [2.79, 2.79, 2.82, 3.07, 3.13], "each_atom's_nearest_in_the_slab_ang": ["H 1.92, Si 2.59", "H 2.81", "H 1.96", "H 3.77"], "heights_over_the_clean_slab's_highest_atom_but_H_ang": [2.58, 3.95, 3.85, 5.1], "slab_bonds_parted": {"H–Si": 1}, "largest_move_of_a_slab_atom_but_H_ang": 0.02, "bader_charge_e": 0.49, "atoms'_Hirshfeld_moments_muB": [0.0, 0.0, 0.0, 0.0], "moment_of_the_cell_muB": 0.0, "highest_filled_and_lowest_empty_level_on_the_mesh_from_the_vacuum_eV": [-4.94, -3.65], "distance_to_its_periodic_image_ang": 8.6, "atoms_from_its_middle_ang": ["Sn -0.03 1.22 -1.29", "Sn 0.79 -1.47 0.08", "Sn -1.92 -0.84 -0.02", "Sn 1.16 1.08 1.23"], "nearest_slab_atoms_ang": ["H -1.89 0.87 -0.98", "Si -0.15 0.94 -3.86", "H 1.79 -2.41 -2.37", "H -2.12 -2.42 -2.38"]}}, "states_in_HSE06+D3(BJ)": {"flat": {"moment_of_the_cell_muB": 0.0, "highest_filled_and_lowest_empty_level_on_the_mesh_from_the_vacuum_eV": [-5.26, -3.77]}, "heaped": {"moment_of_the_cell_muB": 0.0, "highest_filled_and_lowest_empty_level_on_the_mesh_from_the_vacuum_eV": [-5.23, -3.69]}, "clean slab": {"band_edges_from_the_vacuum_on_a_3x3_mesh_through_Gamma_eV": [-5.15, -3.44]}, "D3's_part_of_heaped_less_flat_which_can_jump_with_coordination_eV": 0.32}, "lone_adatom": {"binding_against_the_free_atom_eV": {"r²SCAN+rVV10": 0.8, "PBEsol": 1.11, "rev-vdW-DF2": 0.79, "HSE06+D3(BJ)": 0.92}, "in_r²SCAN+rVV10": {"each_atom's_nearest_in_the_slab_ang": ["H 2.00"], "heights_over_the_clean_slab's_highest_atom_but_H_ang": [2.61], "largest_move_of_a_slab_atom_but_H_ang": 0.07, "bader_charge_e": 0.21, "atoms'_Hirshfeld_moments_muB": [1.3], "moment_of_the_cell_muB": 2.0, "highest_filled_and_lowest_empty_level_on_the_mesh_from_the_vacuum_eV": [-4.42, -3.67]}}, "free_atom's_unpaired_electrons": {"r²SCAN+rVV10": 2.0, "PBEsol": 2.0, "rev-vdW-DF2": 2.0, "HSE06+D3(BJ)": 2.0}, "clean_slab_in_r²SCAN+rVV10": {"band_edges_from_the_vacuum_on_a_3x3_mesh_through_Gamma_eV": [-4.92, -3.63]}, "other_runs": "Those of the lone adatom, the clean slab and the other references are in this pair's record of two atoms, and each smaller cluster's in its own.", "notes_on_the_results": {"doubts": ["The lone adatom is only metastable. A separate search found one that stretches or opens a bond of the surface, and is more strongly bound by 0.67 eV in PBEsol (38% of its binding), 0.83 eV in rev-vdW-DF2 (51% of its binding) and 0.75 eV in r²SCAN+rVV10 (48% of its binding).", "With 2, 3 and 4 Sn a reacted structure lies lower in r²SCAN+rVV10, so the intact ones that the energies use are only metastable.", "The program questioned the state or energy of the free atom in PBEsol (fractionally_occupied_shell) and the free atom in rev-vdW-DF2 (fractionally_occupied_shell)."]}, "run_times": ["relaxations with a learned potential, and not DFT, 5 runs (76 atoms): 1 to 13 s each on one shared H100.", "search for a cluster's structures on the learned potential PET-MAD-S v1.6.0 (76 atoms): 274 s on 8 vCPUs (AMD EPYC).", "search for a cluster's structures on the learned potential PET-OMat-S v1.0.0 (76 atoms): 691 s on 8 vCPUs (AMD EPYC).", "r²SCAN+rVV10 points of a first look at a cluster, in the DFT code, 10 runs (76 atoms): 63 to 265 s each on 8 vCPUs (AMD EPYC 9755, Intel Xeon).", "r²SCAN+rVV10 points of a first look at a cluster (first steps chosen on PET-MAD-S v1.6.0, corrected to them), in the DFT code, 7 runs (76 atoms): 63 to 387 s each on 8 vCPUs (AMD EPYC, AMD EPYC 9755, Intel Xeon).", "r²SCAN+rVV10 points of a first look at a cluster (first steps chosen on PET-OMat-S v1.0.0, corrected to them), in the DFT code, 4 runs (76 atoms): 142 to 249 s each on 8 vCPUs (AMD EPYC, AMD EPYC 9755, Intel Xeon).", "r²SCAN+rVV10 points that relax a cluster, in the DFT code, 3 runs (76 atoms): 22 to 36 s each on 8 vCPUs (AMD EPYC, AMD EPYC 9755, Intel Xeon).", "r²SCAN+rVV10 points that relax a cluster (first steps chosen on PET-MAD-S v1.6.0, corrected to them), in the DFT code, 2 runs (76 atoms): 54 to 182 s each on 8 vCPUs (AMD EPYC, AMD EPYC 9755).", "r²SCAN+rVV10 points that relax a cluster, with the search for lower states, in the DFT code, 4 runs (76 atoms): 111 to 236 s each on 16 vCPUs (AMD EPYC, AMD EPYC 9755, Intel Xeon).", "r²SCAN+rVV10 points that relax a cluster, with the search for lower states (first steps chosen on PET-MAD-S v1.6.0, corrected to them), in the DFT code (76 atoms): 257 s on 16 vCPUs (Intel Xeon).", "PBEsol points that relax a cluster, with the search for lower states (first steps chosen on PET-MAD-S v1.6.0, corrected to them), in the DFT code (76 atoms): 91 s on 16 vCPUs (Intel Xeon 6975P-C).", "rev-vdW-DF2 points that relax a cluster, with the search for lower states (first steps chosen on PET-MAD-S v1.6.0, corrected to them), in the DFT code (76 atoms): 169 s on 16 vCPUs (AMD EPYC).", "HSE06+D3(BJ) single point of a cluster on its slab, with the search for lower states, in the DFT code, 2 runs (76 atoms): 754 to 794 s each on 32 vCPUs (AMD EPYC 9755).", "r²SCAN+rVV10 single points of a cluster lifted off its slab, with the search for lower states, in the DFT code, 2 runs (4 atoms): 47 to 120 s each on 8 vCPUs (AMD EPYC, Intel Xeon).", "PBEsol points that relax a cluster, with the search for lower states, in the DFT code (76 atoms): 112 s on 16 vCPUs (Intel Xeon).", "rev-vdW-DF2 points that relax a cluster, with the search for lower states, in the DFT code (76 atoms): 118 s on 16 vCPUs (Intel Xeon 6975P-C)."]}